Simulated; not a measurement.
{"material": "Fm-3m ZrN(100) on P4/nmm SnO(001)", "family": "metals on semiconductors and insulators", "design": {"substrate": "SnO", "film": "ZrN", "fit": 1}, "method": "One abrupt interface between two stoichiometric slabs in vacuum, at 0 K, with the film strained to the substrate. Indices are on the axes of each space group's standard setting. Each crystal was relaxed beforehand in r²SCAN+rVV10 in VASP. The learned potential PET-MAD ranked its faces and endings, and with D3 chose the arrangement, and but for magnetic metals and some other magnets set the film's thinning and inner displacements and each slab's far face, which DFT holds as they are. r²SCAN+rVV10 in our DFT code (PAW, 480 eV, dipole correction) relaxed up to 6 Å on each side of the interface, and the same atoms of each slab alone, for up to three pairs of endings. The values are those of the pair with the highest work of separation less the cost of its two cuts, which is the potential's less what the bare slabs gain in DFT. Band edges are those of the unstrained bulk crystals in HSE06, plus any spin–orbit shift from r²SCAN in VASP, lined up by the atoms' potentials in each slab's middle, and followed to the interface along any field there.", "check_against_measurements": {"summary": "The barriers were compared with published measurements on 249 pairs, whatever face was measured and with a pair's two barriers related by its measured gap, and were 0.45 eV off for electrons and 0.53 for holes (root mean square), with the largest misses on wide gaps. Their differences between two substrates under one metal beat predicting none, though for electrons only narrowly without the gaps of over 5 eV, but those between two metals on one substrate didn't: they were 0.44 eV off against 0.38, though 70% of those measured at 0.2 eV or more had the right sign. The works were compared with those of 62 pairs, mostly from liquid drops on ceramics or glass and then raised by 28% (the median by which the solid metals' calculated surface energies exceed their liquids' measured surface tensions), and were 0.76 J/m² too high on average, most of all on nitrides, SiC and diamond, and their differences were worse than predicting none (1.04 against 0.54 J/m²). The dipole is unchecked. Where two metals' barriers were calculated to differ by 0.65 eV or more, the measured difference was typically a third of that, so a ranking of metals is the calculation's, and may not hold in real contacts. The 25 electron barriers that were calculated at 0.6 eV or less, with 1.5 eV or more for holes, were 0.5 eV too low on average. About a fifth of the library was added after this comparison: most of its magnets, ordered alloys and semimetals, every crystal of over 24 atoms, and those with Pr, Nd or a noble gas. Eleven electron barriers with those metals, seven of them Cr's, were then 0.77 eV off, or 0.43 without Cr on BN, which was 2.2 eV too low. Three more were stopped unfinished.", "properties": {"electron barrier": {"bar": "missed, with an error in a change of substrate of 0.63 eV, against a bar of 0.40 and 1.31 for predicting no change", "least_change_taken_as_resolved": "0.65 eV"}, "hole barrier": {"bar": "missed, with an error in a change of substrate of 0.80 eV, against a bar of 0.40 and 1.71 for predicting no change", "least_change_taken_as_resolved": "0.8 eV"}}, "failed": {"a barrier's change between two metals on one substrate": "an error of 0.44 eV, against a bar of 0.40 and 0.38 for predicting no change", "work of separation": "an error in a change of 1.04 J/m², against a bar of 0.45 and 0.54 for predicting no change"}}, "known_limit": "Against measurements of liquid metals on crystals with a gap, this method's works of separation did worse than predicting no change. They are those of ideal, clean faces, and can be many times the measured ones, above all on diamond, SiC and nitrides.", "warnings": ["Nothing tests how far the two crystals would react in time, or whether this interface could be grown. Other faces, endings or oxygen contents can give very different values."], "caution": "Some of these results are doubtful; see the notes after them.", "substrate": {"formula": "SnO", "space_group": "P4/nmm", "lattice_lengths_A": [3.797, 3.797, 4.771], "face": "(001)", "cells_in_the_ending": 1, "outer_planes_before_relaxing": "Sn, O₂ at 1.2 Å, Sn at 2.3 Å", "on_the_relaxed_bare_face": "each element's outermost atom lies at a depth of 0.0 Å for Sn and 1.2 Å for O", "hse06_gap_eV": 0.24, "r2scan_rvv10_gap_without_spin_orbit_coupling_eV": -0.01, "spin_orbit_coupling_included": true, "bare_ionisation_energy_eV": 4.37, "bare_electron_affinity_eV": 4.12}, "film": {"formula": "ZrN", "space_group": "Fm-3m", "lattice_lengths_A": [4.58, 4.58, 4.58], "face": "(100)", "cells_in_the_ending": 1, "outer_planes_before_relaxing": "ZrN, ZrN at 2.3 Å", "on_the_relaxed_bare_face": "each element's outermost atom lies at a depth of 0.0 Å for N and 0.1 Å for Zr", "note": "The lattice lengths are the unstrained crystal's, and the bare levels the strained film's.", "bare_work_function_eV": 2.25}, "fit": "5 cells of ZrN(100) on 4 of SnO(001), with [031] along [100], in 57.7 Å² and 140 atoms; the film is strained by +4.9% and +4.9% in the plane and −1.7% along its normal", "values": {"electron_barrier_eV": -0.34, "hole_barrier_eV": 0.58, "work_of_separation_J_per_m2": 0.69, "shortest_distance_across_A": 3.29, "interface_dipole_eV": -1.53}, "standard_errors": {"electron_barrier_eV": 0.34, "hole_barrier_eV": 0.34, "interface_dipole_eV": 0.34}, "definitions": {"electron_barrier_eV": "The substrate's conduction edge less the Fermi level.", "hole_barrier_eV": "The Fermi level less the substrate's valence edge.", "work_of_separation_J_per_m2": "The energy to part the interface into two relaxed slabs, with the film still strained.", "shortest_distance_across_A": "The shortest distance between an atom of the substrate and one of the film.", "interface_dipole_eV": "How far joining raises the film's levels against the substrate's, from where a common vacuum level puts them.", "standard_errors": "Rough allowances for tied endings, a field in a slab, charge in r²SCAN's bands or a semimetal's gap on the k-mesh. They aren't statistical, and leave out the method's own error."}, "search": ["the learned potential PET-MAD, with D3's dispersion, relaxed 32 placings, and has a work of separation of 0.75 J/m² for this one", "SnO ends, before relaxing and in one cell of its face, in Sn, O₂ at 1.2 Å, Sn at 2.3 Å", "ZrN ends, before relaxing and in one cell of its face, in ZrN, ZrN at 2.3 Å"], "other_endings": [], "bonding": "shortest distance across 3.29 Å (Zr–Sn, the film's atom first); contacts within 1.17 times their covalent radii and 0.7 Å of both atoms' shortest: Zr–Sn 6.9 per nm² at 3.29–3.30 Å", "structure": {"cell_A": [[7.594, 0.0, 0.0], [0.0, 7.594, 0.0], [0.0, 0.0, 50.4]], "symbols": "Sn O O Sn Sn O O Sn Sn O O Sn Sn O O Sn Sn O O Sn Sn O O Sn Sn O O Sn Sn O O Sn Sn O O Sn Sn O O Sn Sn O O Sn Sn O O Sn Sn O O Sn Sn O O Sn Sn O O Sn Sn O O Sn Sn O O Sn Sn O O Sn Sn O O Sn Sn O O Sn Zr N Zr N Zr N Zr N Zr N Zr N Zr N Zr N Zr N Zr N Zr N Zr N Zr N Zr N Zr N Zr N Zr N Zr N Zr N Zr N Zr N Zr N Zr N Zr N Zr N Zr N Zr N Zr N Zr N Zr N", "substrate_atoms": 80, "positions_from_the_learned_potential_A": [[7.59, 1.9, 7.14], [7.59, 0.0, 8.3], [1.89, 1.9, 8.3], [1.89, 0.0, 9.45], [0.0, 1.9, 12.04], [0.0, 0.0, 13.2], [1.9, 1.9, 13.2], [1.9, 0.0, 14.35], [0.0, 1.9, 16.82], [0.0, 0.0, 17.97], [1.9, 1.9, 17.97], [1.9, 0.0, 19.12], [0.0, 1.9, 21.59], [0.0, 0.0, 22.74], [1.9, 1.9, 22.74], [1.9, 0.0, 23.89], [0.01, 1.89, 26.43], [7.57, 7.57, 27.57], [1.9, 1.91, 27.66], [1.82, 0.01, 28.73], [7.59, 5.7, 7.14], [7.59, 3.8, 8.3], [1.89, 5.7, 8.3], [1.89, 3.8, 9.45], [0.0, 5.7, 12.04], [0.0, 3.8, 13.2], [1.9, 5.7, 13.2], [1.9, 3.8, 14.35], [0.0, 5.7, 16.82], [0.0, 3.8, 17.97], [1.9, 5.7, 17.97], [1.9, 3.8, 19.12], [0.0, 5.7, 21.59], [0.0, 3.8, 22.74], [1.9, 5.7, 22.74], [1.9, 3.8, 23.89], [0.01, 5.69, 26.37], [0.04, 3.8, 27.56], [1.89, 5.72, 27.57], [1.92, 3.88, 28.73], [3.79, 1.9, 7.14], [3.79, 0.0, 8.3], [5.69, 1.9, 8.3], [5.69, 0.0, 9.45], [3.8, 1.9, 12.04], [3.8, 0.0, 13.2], [5.7, 1.9, 13.2], [5.7, 0.0, 14.35], [3.8, 1.9, 16.82], [3.8, 0.0, 17.97], [5.7, 1.9, 17.97], [5.7, 0.0, 19.12], [3.8, 1.9, 21.59], [3.8, 0.0, 22.74], [5.7, 1.9, 22.74], [5.7, 0.0, 23.89], [3.81, 1.89, 26.49], [3.78, 7.58, 27.66], [5.72, 1.86, 27.66], [5.69, 7.5, 28.73], [3.79, 5.7, 7.14], [3.79, 3.8, 8.3], [5.69, 5.7, 8.3], [5.69, 3.8, 9.45], [3.8, 5.7, 12.04], [3.8, 3.8, 13.2], [5.7, 5.7, 13.2], [5.7, 3.8, 14.35], [3.8, 5.7, 16.82], [3.8, 3.8, 17.97], [5.7, 5.7, 17.97], [5.7, 3.8, 19.12], [3.8, 5.7, 21.59], [3.8, 3.8, 22.74], [5.7, 5.7, 22.74], [5.7, 3.8, 23.89], [3.81, 5.69, 26.43], [3.83, 3.8, 27.66], [5.72, 5.66, 27.57], [5.8, 3.77, 28.73], [6.12, 1.15, 43.1], [0.81, 0.39, 43.26], [6.88, 3.43, 40.96], [6.12, 1.15, 40.99], [6.12, 1.15, 38.71], [3.84, 1.91, 38.71], [6.88, 3.43, 36.46], [6.12, 1.15, 36.46], [6.16, 1.15, 34.22], [6.86, 3.44, 34.15], [6.75, 3.44, 32.01], [6.1, 1.21, 31.97], [0.05, 5.71, 43.1], [2.33, 4.95, 43.26], [0.81, 0.39, 40.96], [0.05, 5.71, 40.99], [0.05, 5.71, 38.71], [5.36, 6.47, 38.71], [0.81, 0.39, 36.46], [0.05, 5.71, 36.46], [0.04, 5.71, 34.18], [0.83, 0.38, 34.15], [0.93, 0.38, 32.01], [0.05, 5.71, 31.95], [3.08, 7.23, 43.1], [5.36, 6.47, 43.26], [3.84, 1.91, 40.96], [3.08, 7.23, 40.99], [3.08, 7.23, 38.71], [0.81, 0.39, 38.71], [3.84, 1.91, 36.46], [3.08, 7.23, 36.46], [3.08, 7.19, 34.22], [3.84, 1.91, 34.19], [3.84, 1.91, 32.1], [3.14, 7.25, 31.97], [4.6, 4.19, 43.1], [6.88, 3.43, 43.26], [5.36, 6.47, 40.96], [4.6, 4.19, 40.99], [4.6, 4.19, 38.71], [2.33, 4.95, 38.71], [5.36, 6.47, 36.46], [4.6, 4.19, 36.46], [4.6, 4.23, 34.22], [5.37, 6.49, 34.15], [5.37, 6.6, 32.01], [4.55, 4.17, 31.97], [1.57, 2.67, 43.1], [3.85, 1.91, 43.26], [2.32, 4.95, 40.96], [1.57, 2.67, 40.99], [1.57, 2.67, 38.71], [6.88, 3.43, 38.71], [2.33, 4.95, 36.46], [1.57, 2.67, 36.46], [1.52, 2.67, 34.22], [2.31, 4.93, 34.15], [2.31, 4.82, 32.01], [1.59, 2.62, 31.97]], "relaxed_positions_A": [[7.59, 1.9, 7.14], [7.59, 0.0, 8.3], [1.89, 1.9, 8.3], [1.89, 0.0, 9.45], [0.0, 1.9, 12.04], [0.0, 0.0, 13.2], [1.9, 1.9, 13.2], [1.9, 0.0, 14.35], [0.0, 1.9, 16.82], [0.0, 0.0, 17.97], [1.9, 1.9, 17.97], [1.9, 0.0, 19.12], [0.0, 1.9, 21.59], [0.0, 0.0, 22.74], [1.9, 1.9, 22.74], [1.9, 0.0, 23.89], [0.01, 1.9, 26.42], [7.58, 7.58, 27.57], [1.9, 1.93, 27.64], [1.85, 0.01, 28.73], [7.59, 5.7, 7.14], [7.59, 3.8, 8.3], [1.89, 5.7, 8.3], [1.89, 3.8, 9.45], [0.0, 5.7, 12.04], [0.0, 3.8, 13.2], [1.9, 5.7, 13.2], [1.9, 3.8, 14.35], [0.0, 5.7, 16.82], [0.0, 3.8, 17.97], [1.9, 5.7, 17.97], [1.9, 3.8, 19.12], [0.0, 5.7, 21.59], [0.0, 3.8, 22.74], [1.9, 5.7, 22.74], [1.9, 3.8, 23.89], [0.01, 5.7, 26.38], [0.03, 3.8, 27.56], [1.9, 5.72, 27.57], [1.91, 3.85, 28.73], [3.79, 1.9, 7.14], [3.79, 0.0, 8.3], [5.69, 1.9, 8.3], [5.69, 0.0, 9.45], [3.8, 1.9, 12.04], [3.8, 0.0, 13.2], [5.7, 1.9, 13.2], [5.7, 0.0, 14.35], [3.8, 1.9, 16.82], [3.8, 0.0, 17.97], [5.7, 1.9, 17.97], [5.7, 0.0, 19.12], [3.8, 1.9, 21.59], [3.8, 0.0, 22.74], [5.7, 1.9, 22.74], [5.7, 0.0, 23.89], [3.8, 1.9, 26.47], [3.77, 7.59, 27.65], [5.71, 1.86, 27.64], [5.69, 7.54, 28.73], [3.79, 5.7, 7.14], [3.79, 3.8, 8.3], [5.69, 5.7, 8.3], [5.69, 3.8, 9.45], [3.8, 5.7, 12.04], [3.8, 3.8, 13.2], [5.7, 5.7, 13.2], [5.7, 3.8, 14.35], [3.8, 5.7, 16.82], [3.8, 3.8, 17.97], [5.7, 5.7, 17.97], [5.7, 3.8, 19.12], [3.8, 5.7, 21.59], [3.8, 3.8, 22.74], [5.7, 5.7, 22.74], [5.7, 3.8, 23.89], [3.8, 5.7, 26.42], [3.84, 3.81, 27.64], [5.71, 5.67, 27.57], [5.76, 3.79, 28.73], [6.11, 1.15, 42.95], [0.8, 0.39, 43.1], [6.87, 3.43, 40.8], [6.11, 1.15, 40.84], [6.11, 1.15, 38.55], [3.84, 1.91, 38.55], [6.87, 3.43, 36.3], [6.11, 1.15, 36.3], [6.14, 1.15, 34.06], [6.87, 3.43, 34.0], [6.8, 3.44, 31.85], [6.11, 1.18, 31.83], [0.04, 5.71, 42.95], [2.32, 4.95, 43.1], [0.8, 0.39, 40.8], [0.04, 5.71, 40.84], [0.04, 5.71, 38.55], [5.36, 6.47, 38.55], [0.8, 0.39, 36.3], [0.04, 5.71, 36.3], [0.04, 5.71, 34.05], [0.8, 0.39, 34.0], [0.87, 0.38, 31.85], [0.04, 5.71, 31.81], [3.08, 7.23, 42.95], [5.36, 6.47, 43.1], [3.84, 1.91, 40.8], [3.08, 7.23, 40.84], [3.08, 7.23, 38.55], [0.8, 0.39, 38.55], [3.84, 1.91, 36.3], [3.08, 7.23, 36.3], [3.08, 7.2, 34.06], [3.84, 1.91, 34.0], [3.84, 1.91, 31.9], [3.11, 7.24, 31.83], [4.6, 4.19, 42.95], [6.88, 3.43, 43.1], [5.35, 6.47, 40.8], [4.6, 4.19, 40.84], [4.6, 4.19, 38.55], [2.32, 4.95, 38.55], [5.36, 6.47, 36.3], [4.6, 4.19, 36.3], [4.59, 4.21, 34.06], [5.36, 6.47, 34.0], [5.36, 6.54, 31.85], [4.56, 4.18, 31.83], [1.56, 2.67, 42.95], [3.84, 1.91, 43.1], [2.32, 4.95, 40.8], [1.56, 2.67, 40.84], [1.56, 2.67, 38.55], [6.87, 3.43, 38.55], [2.32, 4.95, 36.3], [1.56, 2.67, 36.3], [1.54, 2.66, 34.06], [2.32, 4.94, 34.0], [2.31, 4.87, 31.85], [1.57, 2.64, 31.83]], "largest_force_eV_per_A": 0.032}, "notes_on_the_results": {"warnings": ["r²SCAN all but closes SnO's gap, so its edges are less sure.", "The Fermi level has reached r²SCAN's own conduction band, whose carriers hold it back, so the barriers are less sure. The edges are read just behind the relaxed atoms.", "A negative barrier's size isn't reliable, since the edges were corrected after the charge had settled, and the k-mesh misses the band's extremum. It means that there is little or no barrier, and that the other is about the gap."]}, "run_times": ["structure search with the learned potential PET-MAD and D3 (140 atoms): 359 s on 16 vCPUs (AMD EPYC).", "r²SCAN+rVV10 potentials and edges of a bulk crystal in our DFT code (4 atoms): 7 s on 16 vCPUs (Intel Xeon).", "HSE06 band edges of a bulk crystal in our DFT code (4 atoms): 8 s on 16 vCPUs (AMD EPYC).", "r²SCAN+rVV10 relaxation of a slab in our DFT code, 3 runs (60 to 140 atoms): 28 to 367 s each on 16 vCPUs (Intel Xeon).", "r²SCAN+rVV10 single point of a slab in our DFT code, 3 runs (60 to 140 atoms): 15 to 392 s each on 16 vCPUs (Intel Xeon)."]}